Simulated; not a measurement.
{"material": "Pbam PbZrO₃(001) on F-43m ScNiSb(100)", "family": "junctions of semiconductors and insulators", "design": {"substrate": "ScNiSb", "film": "PbZrO3", "fit": 1}, "method": "One abrupt interface between two stoichiometric slabs in vacuum, at 0 K, with the film strained to the substrate. Indices are on the axes of each space group's standard setting. Each crystal was relaxed beforehand in r²SCAN+rVV10 in VASP. The learned potential PET-MAD ranked its faces and endings, and with D3 chose the arrangement, and but for magnetic metals and some other magnets set the film's thinning and inner displacements and each slab's far face, which DFT holds as they are. r²SCAN+rVV10 in our DFT code (PAW, 480 eV, dipole correction) relaxed up to 6 Å on each side of the interface, and the same atoms of each slab alone, for up to three pairs of endings. The values are those of the pair with the highest work of separation less the cost of its two cuts, which is the potential's less what the bare slabs gain in DFT. Band edges are those of the unstrained bulk crystals in HSE06, plus any spin–orbit shift from r²SCAN in VASP, lined up by the atoms' potentials in each slab's middle, and followed to the interface along any field there.", "check_against_measurements": {"summary": "The valence offsets were compared with published measurements on 103 pairs, whatever face was measured, and the conduction offsets on 40, many of them derived from measured gaps. They were 0.91 and 0.93 eV off (root mean square). Half of the valence offsets were within 0.38 eV, but 19 missed by over 1 eV, and the worst by 3.9 eV. Sorted afterwards, those with a face that is said to be made neutral by a partly filled plane, or with a warning of a field, did no better than predicting no change, and those with a gap of over 6 eV were about 1.2 eV off. The work and the dipole are unchecked. About a fifth of the library was added after this comparison: most of its magnets, ordered alloys and semimetals, every crystal of over 24 atoms, and those with Pr, Nd or a noble gas.", "properties": {"valence offset": {"bar": "missed, with a mean error in a change of 0.92 eV, against a bar of 0.35 and 1.76 for predicting no change", "least_change_taken_as_resolved": "0.95 eV"}, "conduction offset": {"bar": "missed, with a mean error in a change of 0.70 eV, against a bar of 0.35 and 1.42 for predicting no change", "least_change_taken_as_resolved": "0.95 eV"}}}, "known_limit": "Our DFT code often warns that a k-mesh, which is shifted off Γ, lacks the crystal's symmetry. For 107 bulk crystals with that warning, the HSE06 gaps were within 0.1 eV of VASP's. Its effect on the slabs is untested.", "warnings": ["Only those faces of PbZrO₃ that have small cells were tried, so it may have one of lower energy.", "Nothing tests how far the two crystals would react in time, or whether this interface could be grown. Other faces, endings or oxygen contents can give very different values."], "caution": "Some of these results are doubtful; see the notes after them.", "substrate": {"formula": "ScNiSb", "space_group": "F-43m", "lattice_lengths_A": [6.066, 6.066, 6.066], "face": "(100)", "cells_in_the_ending": 2, "outer_planes_before_relaxing": "Ni, Sc₂Sb₂ at 1.5 Å", "on_the_relaxed_bare_face": "each element's outermost atom lies at a depth of 0.0 Å for Ni, 1.1 Å for Sb and 1.2 Å for Sc", "hse06_gap_eV": 0.36, "r2scan_rvv10_gap_without_spin_orbit_coupling_eV": 0.35, "spin_orbit_coupling_included": true, "bare_ionisation_energy_eV": 3.83, "bare_electron_affinity_eV": 3.47}, "film": {"formula": "PbZrO3", "space_group": "Pbam", "lattice_lengths_A": [5.88, 11.804, 8.193], "face": "(001)", "cells_in_the_ending": 1, "outer_planes_before_relaxing": "O₄, Zr₄O₄ at 0.5 Å, Pb₄O₄ at 2.4 Å", "on_the_relaxed_bare_face": "each element's outermost atom lies at a depth of 0.0 Å for O, 0.3 Å for Zr and 1.8 Å for Pb", "note": "The lattice lengths are the unstrained crystal's, and the bare levels the strained film's.", "hse06_gap_eV": 3.53, "r2scan_rvv10_gap_without_spin_orbit_coupling_eV": 3.12, "spin_orbit_coupling_included": true, "bare_ionisation_energy_eV": 5.61, "bare_electron_affinity_eV": 2.08}, "fit": "1 cell of PbZrO₃(001) on 4 of ScNiSb(100), with [100] along [001], in 73.6 Å² and 216 atoms; the film is strained by +3.1% and +2.8% in the plane and −1.8% along its normal", "values": {"valence_offset_eV": -3.25, "conduction_offset_eV": -0.08, "work_of_separation_J_per_m2": 1.84, "shortest_distance_across_A": 1.86, "interface_dipole_eV": -1.47, "alignment": "between types I and II, as the two conduction edges are nearly level"}, "standard_errors": {"work_of_separation_J_per_m2": 0.02, "valence_offset_eV": 0.03, "conduction_offset_eV": 0.03, "interface_dipole_eV": 0.08}, "definitions": {"valence_offset_eV": "The film's valence edge less the substrate's.", "conduction_offset_eV": "The film's conduction edge less the substrate's.", "work_of_separation_J_per_m2": "The energy to part the interface into two relaxed slabs, with the film still strained.", "shortest_distance_across_A": "The shortest distance between an atom of the substrate and one of the film.", "interface_dipole_eV": "How far joining raises the film's levels against the substrate's, from where a common vacuum level puts them.", "standard_errors": "Rough allowances for tied endings, a field in a slab, charge in r²SCAN's bands or a semimetal's gap on the k-mesh. They aren't statistical, and leave out the method's own error."}, "search": ["the learned potential PET-MAD, with D3's dispersion, relaxed 48 placings of 3 pairs of endings, and has a work of separation of 1.83 J/m² for this one", "ScNiSb(100) is made neutral by a partly filled outer plane, and ends, before relaxing and in 2 cells of its face, in Ni, Sc₂Sb₂ at 1.5 Å", "PbZrO₃ ends, before relaxing and in one cell of its face, in O₄, Zr₄O₄ at 0.5 Å, Pb₄O₄ at 2.4 Å"], "other_endings": ["in the same DFT with PbZrO₃ ending in Zr₄O₄, O₄ at 0.5 Å, Pb₄O₄ at 2.3 Å, which ranks 0.05 J/m² behind: valence offset −3.32 eV, conduction offset −0.14 eV, dipole −1.30 eV and work of separation 1.81 J/m², with a bare ionisation energy of 5.85 eV for PbZrO₃ and O–Ni nearest across (its joined cell's furthest atom, of Sc, moved 1.21 Å; less sure, for a rearranged joined cell and the start of a reaction or of mixing)", "in the same DFT with PbZrO₃ ending in Pb₄O₄, Zr₄O₄ at 1.9 Å, O₄ at 2.3 Å, which ranks 0.35 J/m² behind: valence offset −2.96 eV, conduction offset +0.22 eV, dipole −0.95 eV and work of separation 1.51 J/m², with a bare ionisation energy of 5.84 eV for PbZrO₃ and O–Sc nearest across (its joined cell's furthest atom, of Pb, moved 0.56 Å; less sure, for next to no gap in the joined cell)", "another pair of endings ties with the first, in this ranking or in the potential's alone, so its values could have come first"], "bonding": "shortest distance across 1.86 Å (O–Ni, the film's atom first); contacts within 1.17 times their covalent radii and 0.7 Å of both atoms' shortest: O–Ni 2.7 per nm² at 1.86–1.87 Å, O–Sc 5.4 per nm² at 2.05–2.23 Å, Zr–Sb 5.4 per nm² at 2.96–3.02 Å", "structure": {"cell_A": [[4.289, 4.289, 0.0], [-8.578, 8.578, 0.0], [0.0, 0.0, 60.48]], "symbols": "Ni Sc Sb Sc Sb Ni Ni Sc Sb Sc Sb Ni Ni Sc Sb Sc Sb Ni Ni Sc Sb Sc Sb Ni Ni Sc Sb Sc Sb Ni Ni Sc Sb Sc Sb Ni Ni Sc Sb Sc Sb Ni Ni Sc Sb Sc Sb Ni Ni Sc Sb Sc Sb Ni Ni Sc Sb Sc Sb Ni Ni Sc Sb Sc Sb Ni Ni Sc Sb Sc Sb Ni Ni Sc Sb Sc Sb Ni Ni Sc Sb Sc Sb Ni Ni Sc Sb Sc Sb Ni Ni Sc Sb Sc Sb Ni Pb Pb Pb Pb O O O O O O O O Zr Zr Zr Zr O O O O Pb Pb Pb Pb O O O O O O O O Zr Zr Zr Zr O O O O Pb Pb Pb Pb O O O O O O O O Zr Zr Zr Zr O O O O Pb Pb Pb Pb O O O O O O O O Zr Zr Zr Zr O O O O Pb Pb Pb Pb O O O O O O O O Zr Zr Zr Zr O O O O Pb Pb Pb Pb O O O O O O O O Zr Zr Zr Zr O O O O", "substrate_atoms": 96, "positions_from_the_learned_potential_A": [[0.0, 6.43, 6.62], [-2.16, 6.43, 7.86], [-0.0, 4.22, 7.73], [-2.14, 2.14, 7.86], [-4.29, 4.35, 7.73], [-2.14, 4.29, 9.35], [2.15, 4.29, 9.35], [0.0, 8.58, 10.81], [-2.14, 2.14, 10.85], [-0.0, 4.29, 10.81], [2.14, 2.14, 10.85], [-0.0, 6.43, 12.33], [-0.0, 2.14, 12.33], [2.14, 2.14, 13.85], [0.0, 4.29, 13.85], [-2.14, 2.14, 13.85], [-4.29, 4.29, 13.85], [-2.14, 4.29, 15.36], [2.14, 4.29, 15.36], [-8.58, 8.58, 16.88], [-2.14, 2.14, 16.88], [0.0, 4.29, 16.88], [-2.14, 6.43, 16.88], [-0.0, 6.43, 18.4], [0.0, 2.14, 18.4], [-2.14, 6.43, 19.91], [0.0, 4.29, 19.91], [-2.14, 2.14, 19.91], [0.0, 0.0, 19.91], [-2.14, 4.29, 21.43], [2.14, 4.29, 21.43], [-8.58, 8.58, 22.95], [-2.14, 2.14, 22.95], [0.0, 4.29, 22.95], [2.14, 2.14, 22.95], [0.0, 6.43, 24.46], [0.0, 2.14, 24.46], [-6.43, 10.71, 25.92], [-0.0, 4.3, 25.97], [2.14, 6.43, 25.93], [-4.28, 12.86, 26.01], [-2.14, 4.25, 27.45], [2.14, 4.28, 27.44], [-4.24, 12.62, 29.29], [-2.05, 2.11, 28.89], [-0.02, 4.36, 29.0], [2.08, 2.14, 28.85], [0.04, 2.25, 30.34], [-4.29, 10.72, 6.62], [2.13, 2.14, 7.86], [-4.29, 8.51, 7.73], [-6.43, 6.43, 7.86], [-0.0, 0.06, 7.73], [-6.43, 8.58, 9.35], [-2.14, 8.58, 9.35], [-4.29, 12.86, 10.81], [-6.43, 6.43, 10.85], [-4.29, 8.58, 10.81], [-2.15, 6.43, 10.85], [-4.29, 10.72, 12.33], [-4.29, 6.43, 12.33], [-2.14, 6.43, 13.85], [-4.29, 8.58, 13.85], [-6.43, 6.43, 13.85], [-8.58, 8.58, 13.85], [-6.43, 8.58, 15.36], [-2.14, 8.58, 15.36], [-4.29, 4.29, 16.88], [-6.43, 6.43, 16.88], [-4.29, 8.58, 16.88], [-6.43, 10.72, 16.88], [-4.29, 10.72, 18.4], [-4.29, 6.43, 18.4], [2.14, 2.14, 19.91], [-4.29, 8.58, 19.91], [-6.43, 6.43, 19.91], [-4.29, 4.29, 19.91], [-6.43, 8.58, 21.43], [-2.14, 8.58, 21.43], [-4.29, 4.29, 22.95], [-6.43, 6.43, 22.95], [-4.29, 8.58, 22.95], [-2.14, 6.43, 22.95], [-4.29, 10.72, 24.46], [-4.29, 6.43, 24.46], [-2.16, 6.45, 25.93], [-4.29, 8.6, 26.04], [-6.43, 6.44, 25.92], [-0.01, 8.56, 26.02], [-6.45, 8.59, 27.47], [-2.12, 8.57, 27.46], [-0.04, 8.29, 29.36], [-6.29, 6.43, 28.82], [-4.28, 8.97, 30.17], [-2.3, 6.43, 28.83], [-4.3, 6.44, 30.34], [-4.4, 8.51, 53.82], [0.11, 1.06, 53.82], [-0.57, 8.96, 53.81], [0.57, 4.89, 53.82], [1.6, 2.8, 53.86], [-5.88, 6.78, 53.86], [-1.99, 2.09, 53.86], [-2.3, 7.48, 53.86], [-6.43, 9.07, 52.17], [-0.0, 6.93, 52.18], [-2.15, 4.78, 52.07], [-4.29, 11.22, 52.08], [-2.19, 2.76, 51.94], [-2.1, 6.8, 51.94], [-6.56, 6.97, 51.94], [2.27, 2.6, 51.94], [-0.13, 2.24, 51.74], [-4.15, 7.33, 51.74], [-1.74, 9.21, 51.74], [1.74, 4.65, 51.74], [-4.43, 8.71, 49.86], [0.15, 0.86, 49.86], [-0.36, 8.93, 49.86], [0.36, 4.92, 49.86], [2.06, 2.28, 49.88], [-6.35, 7.3, 49.88], [-2.51, 2.55, 49.88], [-1.77, 7.01, 49.88], [-4.24, 7.12, 48.1], [-0.05, 2.45, 48.1], [1.95, 4.73, 48.1], [-1.96, 9.12, 48.1], [-2.2, 6.84, 47.86], [-2.08, 2.73, 47.86], [2.24, 2.7, 47.86], [-6.53, 6.87, 47.86], [-2.14, 4.78, 47.7], [-4.29, 11.22, 47.69], [-6.43, 9.07, 47.5], [-0.0, 6.93, 47.5], [-4.58, 8.81, 45.85], [0.3, 0.76, 45.85], [-0.24, 8.76, 45.85], [0.26, 5.08, 45.85], [1.75, 2.76, 45.85], [-6.04, 6.82, 45.85], [-2.03, 2.26, 45.85], [-2.26, 7.31, 45.85], [-6.44, 9.07, 44.2], [0.0, 6.93, 44.19], [-2.14, 4.78, 43.99], [-4.29, 11.22, 44.01], [-2.09, 2.73, 43.83], [-2.2, 6.84, 43.84], [-6.53, 6.87, 43.84], [2.24, 2.7, 43.84], [-0.05, 2.45, 43.59], [-4.24, 7.12, 43.59], [-1.95, 9.13, 43.59], [1.95, 4.73, 43.59], [-4.44, 8.74, 41.82], [0.16, 0.83, 41.82], [-4.6, 4.61, 41.82], [0.32, 4.94, 41.82], [2.14, 2.2, 41.82], [-6.43, 7.37, 41.82], [-2.59, 2.63, 41.82], [-1.7, 6.93, 41.82], [-4.24, 7.12, 40.06], [-0.05, 2.45, 40.05], [1.95, 4.73, 40.05], [-1.96, 9.12, 40.05], [-2.2, 6.84, 39.81], [-2.08, 2.73, 39.81], [2.24, 2.7, 39.81], [-6.53, 6.87, 39.81], [-2.14, 4.78, 39.65], [-4.29, 11.22, 39.64], [-6.43, 9.07, 39.45], [-0.0, 6.93, 39.45], [-4.58, 8.81, 37.8], [0.3, 0.76, 37.8], [-0.24, 8.76, 37.8], [0.26, 5.08, 37.8], [1.75, 2.76, 37.8], [-6.04, 6.82, 37.8], [-2.03, 2.26, 37.8], [-2.26, 7.31, 37.8], [-6.44, 9.07, 36.15], [0.0, 6.93, 36.15], [-2.18, 4.78, 35.85], [-4.28, 11.22, 35.99], [-2.09, 2.72, 35.81], [-2.24, 6.88, 35.8], [-6.5, 6.84, 35.81], [2.29, 2.68, 35.82], [-0.04, 2.53, 35.47], [-4.26, 6.99, 35.53], [-2.0, 9.1, 35.61], [2.05, 4.74, 35.52], [-4.43, 8.76, 33.65], [0.16, 0.79, 33.87], [-4.41, 4.61, 33.95], [0.24, 4.84, 33.89], [-6.32, 10.8, 33.75], [-6.55, 7.25, 33.74], [-2.68, 2.68, 33.79], [-1.73, 7.06, 33.76], [-4.23, 6.66, 32.2], [-0.06, 2.49, 32.2], [1.88, 4.79, 32.09], [-2.8, 9.15, 31.67], [-2.05, 6.75, 31.79], [-2.21, 2.74, 31.83], [2.24, 2.81, 31.82], [-6.52, 6.9, 31.76], [-1.8, 4.76, 31.85], [-4.26, 11.77, 31.34], [-5.77, 9.02, 31.56], [-0.04, 7.51, 31.37]], "relaxed_positions_A": [[0.0, 6.43, 6.62], [-2.16, 6.43, 7.86], [-0.0, 4.22, 7.73], [-2.14, 2.14, 7.86], [-4.29, 4.35, 7.73], [-2.14, 4.29, 9.35], [2.15, 4.29, 9.35], [0.0, 8.58, 10.81], [-2.14, 2.14, 10.85], [-0.0, 4.29, 10.81], [2.14, 2.14, 10.85], [0.0, 6.43, 12.33], [0.0, 2.14, 12.33], [2.14, 2.14, 13.85], [0.0, 4.29, 13.85], [-2.14, 2.14, 13.85], [-4.29, 4.29, 13.85], [-2.14, 4.29, 15.36], [2.14, 4.29, 15.36], [-8.58, 8.58, 16.88], [-2.14, 2.14, 16.88], [0.0, 4.29, 16.88], [-2.14, 6.43, 16.88], [0.0, 6.43, 18.4], [0.0, 2.14, 18.4], [-2.14, 6.43, 19.91], [0.0, 4.29, 19.91], [-2.14, 2.14, 19.91], [0.0, 0.0, 19.91], [-2.14, 4.29, 21.43], [2.14, 4.29, 21.43], [-8.58, 8.58, 22.95], [-2.14, 2.14, 22.95], [0.0, 4.29, 22.95], [2.14, 2.14, 22.95], [0.0, 6.43, 24.46], [0.0, 2.14, 24.46], [-6.43, 10.7, 25.93], [-0.0, 4.29, 25.98], [2.15, 6.43, 25.93], [-4.29, 12.85, 26.03], [-2.14, 4.26, 27.49], [2.13, 4.28, 27.49], [-4.24, 12.62, 29.3], [-2.05, 2.1, 28.9], [-0.03, 4.39, 29.03], [2.09, 2.13, 28.88], [0.04, 2.25, 30.36], [-4.29, 10.72, 6.62], [2.13, 2.14, 7.86], [-4.29, 8.51, 7.73], [-6.43, 6.43, 7.86], [-0.0, 0.06, 7.73], [-6.43, 8.58, 9.35], [-2.14, 8.58, 9.35], [-4.29, 12.86, 10.81], [-6.43, 6.43, 10.85], [-4.29, 8.58, 10.81], [-2.15, 6.43, 10.85], [-4.29, 10.72, 12.33], [-4.29, 6.43, 12.33], [-2.14, 6.43, 13.85], [-4.29, 8.58, 13.85], [-6.43, 6.43, 13.85], [-8.58, 8.58, 13.85], [-6.43, 8.58, 15.36], [-2.14, 8.58, 15.36], [-4.29, 4.29, 16.88], [-6.43, 6.43, 16.88], [-4.29, 8.58, 16.88], [-6.43, 10.72, 16.88], [-4.29, 10.72, 18.4], [-4.29, 6.43, 18.4], [2.14, 2.14, 19.91], [-4.29, 8.58, 19.91], [-6.43, 6.43, 19.91], [-4.29, 4.29, 19.91], [-6.43, 8.58, 21.43], [-2.14, 8.58, 21.43], [-4.29, 4.29, 22.95], [-6.43, 6.43, 22.95], [-4.29, 8.58, 22.95], [-2.14, 6.43, 22.95], [-4.29, 10.72, 24.46], [-4.29, 6.43, 24.46], [-2.16, 6.45, 25.93], [-4.29, 8.59, 26.05], [-6.43, 6.43, 25.93], [0.0, 8.56, 26.03], [-6.47, 8.58, 27.49], [-2.11, 8.56, 27.49], [-0.04, 8.29, 29.34], [-6.29, 6.43, 28.84], [-4.25, 8.99, 30.17], [-2.31, 6.43, 28.84], [-4.3, 6.47, 30.35], [-4.39, 8.52, 53.81], [0.12, 1.08, 53.81], [-0.56, 8.98, 53.81], [0.57, 4.91, 53.81], [1.61, 2.81, 53.86], [-5.88, 6.79, 53.86], [-1.98, 2.1, 53.86], [-2.3, 7.49, 53.86], [-6.43, 9.09, 52.17], [0.01, 6.94, 52.17], [-2.14, 4.8, 52.07], [-4.28, 11.23, 52.08], [-2.18, 2.78, 51.94], [-2.1, 6.82, 51.94], [-6.55, 6.99, 51.94], [2.28, 2.61, 51.94], [-0.13, 2.25, 51.74], [-4.15, 7.35, 51.74], [-1.74, 9.22, 51.74], [1.75, 4.66, 51.74], [-4.43, 8.72, 49.86], [0.15, 0.87, 49.86], [-0.35, 8.94, 49.85], [0.37, 4.94, 49.86], [2.07, 2.29, 49.88], [-6.35, 7.32, 49.88], [-2.51, 2.57, 49.88], [-1.77, 7.03, 49.88], [-4.23, 7.13, 48.1], [-0.05, 2.47, 48.1], [1.96, 4.75, 48.1], [-1.95, 9.14, 48.1], [-2.19, 6.85, 47.85], [-2.08, 2.74, 47.86], [2.25, 2.71, 47.85], [-6.52, 6.89, 47.85], [-2.14, 4.8, 47.69], [-4.28, 11.23, 47.68], [-6.43, 9.09, 47.5], [0.01, 6.95, 47.5], [-4.58, 8.82, 45.84], [0.3, 0.78, 45.85], [-0.24, 8.78, 45.85], [0.26, 5.09, 45.85], [1.76, 2.77, 45.84], [-6.03, 6.83, 45.84], [-2.02, 2.28, 45.84], [-2.26, 7.32, 45.84], [-6.43, 9.09, 44.19], [0.01, 6.95, 44.19], [-2.14, 4.8, 43.99], [-4.28, 11.23, 44.0], [-2.08, 2.74, 43.83], [-2.2, 6.85, 43.84], [-6.52, 6.89, 43.84], [2.25, 2.71, 43.84], [-0.05, 2.46, 43.59], [-4.23, 7.14, 43.59], [-1.95, 9.14, 43.59], [1.96, 4.75, 43.59], [-4.43, 8.75, 41.82], [0.17, 0.84, 41.82], [-4.6, 4.63, 41.82], [0.32, 4.96, 41.82], [2.15, 2.22, 41.82], [-6.43, 7.39, 41.82], [-2.58, 2.65, 41.82], [-1.69, 6.95, 41.82], [-4.23, 7.13, 40.06], [-0.05, 2.47, 40.05], [1.96, 4.75, 40.05], [-1.95, 9.14, 40.05], [-2.19, 6.85, 39.81], [-2.08, 2.74, 39.81], [2.25, 2.71, 39.81], [-6.52, 6.89, 39.81], [-2.14, 4.8, 39.65], [-4.28, 11.23, 39.64], [-6.43, 9.09, 39.45], [0.01, 6.95, 39.45], [-4.58, 8.82, 37.8], [0.3, 0.78, 37.8], [-0.24, 8.78, 37.8], [0.26, 5.09, 37.8], [1.76, 2.77, 37.8], [-6.03, 6.83, 37.8], [-2.02, 2.28, 37.8], [-2.26, 7.32, 37.8], [-6.43, 9.09, 36.15], [0.01, 6.95, 36.14], [-2.16, 4.79, 35.87], [-4.27, 11.24, 36.01], [-2.08, 2.72, 35.79], [-2.23, 6.88, 35.78], [-6.49, 6.84, 35.79], [2.3, 2.69, 35.8], [-0.04, 2.52, 35.49], [-4.25, 7.04, 35.55], [-1.96, 9.11, 35.62], [2.03, 4.75, 35.54], [-4.44, 8.77, 33.65], [0.19, 0.79, 33.83], [-4.4, 4.59, 33.86], [0.24, 4.83, 33.85], [-6.3, 10.81, 33.75], [-6.56, 7.32, 33.76], [-2.69, 2.69, 33.8], [-1.71, 7.06, 33.77], [-4.24, 6.73, 32.19], [-0.04, 2.55, 32.19], [1.87, 4.83, 32.06], [-2.79, 9.19, 31.67], [-2.04, 6.79, 31.77], [-2.22, 2.77, 31.81], [2.26, 2.84, 31.81], [-6.53, 6.96, 31.75], [-1.78, 4.8, 31.85], [-4.25, 11.91, 31.41], [-5.76, 9.07, 31.56], [-0.05, 7.6, 31.42]], "largest_force_eV_per_A": 0.056}, "notes_on_the_results": {"warnings": ["The slab of ScNiSb carries a field, by which its levels are put 0.13 eV higher at the interface than in its middle. The values are less sure for that.", "ScNiSb's bare levels, and so the dipole, are those of its partly filled plane, and may be far from a real surface's. So may the line-up, where the crystals hardly bond.", "In the slab of PbZrO₃, the elements' potentials have shifted from the bulk's by amounts that differ by 0.28 eV, and their mean places its edges.", "The joined cell has next to no gap in r²SCAN, so the offsets depend on how the states there are filled.", "The joined cell has rearranged, moving an atom of Sc in ScNiSb by 1.2 Å, and another search could end elsewhere.", "The crystals have begun to react or mix, and the values include that. These atoms have lost at least half of their shortest bonds to their own crystal, and are bonded to the other: 1 Sc of ScNiSb (from Ni to O)."]}, "run_times": ["structure search with the learned potential PET-MAD and D3 (216 atoms): 699 s on 16 vCPUs (Intel Xeon).", "r²SCAN+rVV10 potentials and edges of a bulk crystal in our DFT code, 2 runs (3 to 40 atoms): 5 to 16 s each on 16 vCPUs (AMD EPYC, Intel Xeon).", "HSE06 band edges of a bulk crystal in our DFT code (3 atoms): 17 s on 16 vCPUs (AMD EPYC).", "HSE06 band edges of a bulk crystal in our DFT code (40 atoms): 50 s on 60 vCPUs (AMD EPYC).", "r²SCAN+rVV10 relaxation of a slab in our DFT code, 7 runs (96 to 216 atoms): 115 to 2,267 s each on 16 vCPUs (AMD EPYC, Intel Xeon).", "r²SCAN+rVV10 single point of a slab in our DFT code, 7 runs (96 to 216 atoms): 70 to 542 s each on 16 vCPUs (AMD EPYC)."]}